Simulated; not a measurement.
{"property": "segregation of a dopant, solute or vacancy to a planar fault", "host": "SiC", "host_structure": "4H", "fault": "quadruple Shockley stacking fault (4,4) on (0 0 0 1)", "guest": "Zr on a site of Si, neutral", "series": ["Guests on sites of Si at the quadruple Shockley stacking fault (4,4) on (0 0 0 1) in 4H-SiC"], "definition": "A segregation energy is that of the cell with the guest at a site, less that with it at the reference, 13.5 Å from the fault's middle. A negative one means that the fault binds the guest. The fault's numbers are Zhdanov's, counted towards the Si face. The record is for this charge alone, which needn't be the stable one. The perfect crystal has two unlike sites, and the reference is the lower, which is cubic. Far from the fault the hexagonal one lies 0.252 eV higher in r²SCAN, and that much of such a site's energy isn't the fault's doing.", "method": "r²SCAN in VASP 6.6.1, with plane waves and PAW, in a fixed periodic cell of 288 sites, in which the faults lie 30 Å apart and the guest 10.7 Å from its images. The learned potential PET-MAD, which knows no charge, relaxed 24 starts, with the guest or its neighbours pushed off each site. r²SCAN relaxed every atom, from each ideal site, shaken and without symmetry. It took the PAW files C, Si and Zr_sv, and our own optimiser moved the atoms. Any Bader charges are critic2's, on VASP's grid, and any moments are within the PAW spheres. The plane waves had a cutoff of 500 eV, with Gaussian smearing of 0.01 eV, and energies are taken to zero width. The k-mesh was 2×2×1, shifted off Γ. Each final structure was run with and without spin, unless it had closed shells and a gap of over 0.4 eV, and the lower state kept. HSE06 and PBEsol repeated the main sites as single points on r²SCAN's structures, at 500 and 500 eV. The structures were scaled by 1.001 for PBEsol, which brings the pure host to that functional's own volume. HSE06 began from r²SCAN's spin, at the one k-point (¼, ¼, ¼) and with a coarser grid for the orbitals, and its energies add r²SCAN's change from those to its own mesh and grid. There is no spin–orbit coupling, and no vibration or temperature. Neighbours are listed out to 2.30 Å, or to 1.22 times the nearest one's distance if that is more. The clean fault's and the perfect crystal's values are from smaller cells, with their own meshes and cutoffs.", "known_errors": "No segregation energy has been checked against a measurement. Wider or longer cells moved ten guests' energies by 0.003 eV (3%) on average, and at most by 0.019. A search with about three times the starts, and harder shakes, changed one of 32 cases drawn at random by over 0.01 eV: an interstitial H, by 0.08. None of those guests had a lone pair. Any checks and tests that are quoted were made in another program, our DFT code, on like cells. On 33 cases in semiconductors, the two programs' segregation energies differed on average by 0.005 eV (2%) in r²SCAN and 0.004 (2%) in HSE06, and at most by 0.04 of 1.5 eV.", "segregation_energy_on_the_site_nearest_the_fault's_middle_eV": {"r2SCAN": 0.246, "HSE06": 0.241, "PBEsol": 0.22}, "agreement": "The methods agree on the sign. They span 0.026, or 11% of their mean size.", "lowest_site_near_the_fault": {"height_ang": 1.57, "segregation_energy_eV": {"r2SCAN": 0.011, "HSE06": 0.012, "PBEsol": 0.011}}, "sites": [{"height_ang": -0.95, "segregation_energy_eV": {"r2SCAN": 0.246, "HSE06": 0.241, "PBEsol": 0.22}, "r2SCAN": {"without_the_guest": {"stacking": "hexagonal", "neighbours_ang": "3 C at 1.885, 1 C at 1.893"}, "neighbours_ang": "4 C at 2.106", "move_off_the_site_ang": 0.0, "bader_charge_e": 2.0, "gap_on_a_mesh_that_misses_the_band_edges_eV": 2.46}}, {"height_ang": 1.57, "segregation_energy_eV": {"r2SCAN": 0.011, "HSE06": 0.012, "PBEsol": 0.011}, "r2SCAN": {"without_the_guest": {"stacking": "cubic", "neighbours_ang": "4 C at 1.884"}, "neighbours_ang": "3 C at 2.108, 1 C at 2.135", "move_off_the_site_ang": 0.07, "bader_charge_e": 2.0, "gap_on_a_mesh_that_misses_the_band_edges_eV": 2.48}}, {"height_ang": -3.46, "segregation_energy_eV": {"r2SCAN": 0.216}, "r2SCAN": {"without_the_guest": {"stacking": "cubic", "neighbours_ang": "4 C at 1.884"}, "neighbours_ang": "3 C at 2.104, 1 C at 2.112", "move_off_the_site_ang": 0.01, "bader_charge_e": 2.0, "gap_on_a_mesh_that_misses_the_band_edges_eV": 2.5}}, {"height_ang": 4.09, "segregation_energy_eV": {"r2SCAN": 0.232}, "r2SCAN": {"without_the_guest": {"stacking": "cubic", "neighbours_ang": "3 C at 1.883, 1 C at 1.888"}, "neighbours_ang": "3 C at 2.104, 1 C at 2.113", "move_off_the_site_ang": 0.0, "bader_charge_e": 2.0, "gap_on_a_mesh_that_misses_the_band_edges_eV": 2.46}}, {"height_ang": -13.53, "role": "the reference", "stands_at_eV": 0.0, "r2SCAN": {"without_the_guest": {"stacking": "cubic", "neighbours_ang": "4 C at 1.884"}, "neighbours_ang": "3 C at 2.108, 1 C at 2.135", "move_off_the_site_ang": 0.07, "bader_charge_e": 2.0, "gap_on_a_mesh_that_misses_the_band_edges_eV": 2.52}}, {"height_ang": 14.15, "segregation_energy_eV": {"r2SCAN": 0.252}, "r2SCAN": {"without_the_guest": {"stacking": "hexagonal", "neighbours_ang": "3 C at 1.885, 1 C at 1.892"}, "neighbours_ang": "4 C at 2.106", "move_off_the_site_ang": 0.0, "bader_charge_e": 2.0, "gap_on_a_mesh_that_misses_the_band_edges_eV": 2.53}}], "relaxation_volume_at_the_reference_from_the_cell's_pressure_r2SCAN_ang3": 10.8, "clean_fault_r2SCAN": {"energy_mJ_per_m2": -4.2, "expansion_along_the_normal_ang": -0.015, "volume_for_each_site_ang3": 10.31}, "perfect_crystal_r2SCAN": {"space_group": "P6_3mc (186)", "unstrained_cell_to_which_the_indices_refer": {"a_ang": 3.076, "b_ang": 3.076, "c_ang": 10.071, "alpha": 90.0, "beta": 90.0, "gamma": 120.0}, "bulk_modulus_at_fixed_shape_and_sites_GPa": 228, "unstrained_gap_on_its_own_denser_mesh_eV": 2.61}, "structures_r2SCAN": {"about": "The atoms are those nearest the guest, in Å from it, with z along the fault's normal.", "cell_ang": [[9.228, -5.328, 0.0], [0.0, 10.655, 0.0], [0.0, 0.0, 30.199]], "at_a_height_of_-0.95_ang": ["Zr 0.000 0.000 0.000", "C 0.000 0.000 2.104", "C -1.717 -0.991 -0.712", "C 0.000 1.982 -0.713", "C 1.717 -0.991 -0.713", "Si 1.546 2.711 -0.011", "Si 3.121 -0.016 -0.011", "Si -1.575 -2.694 -0.011", "Si 1.575 -2.694 -0.011", "Si -3.121 -0.016 -0.011", "Si -1.546 2.711 -0.011", "Si -1.557 -0.898 2.568", "Si 0.000 1.797 2.568", "Si 1.556 -0.898 2.568", "Si -1.570 -0.906 -2.560", "Si 0.000 1.813 -2.560", "Si 1.570 -0.907 -2.560"], "at_the_reference": ["Zr 0.000 0.000 0.000", "C -1.740 1.005 -0.637", "C 0.000 -2.009 -0.637", "C 1.740 1.005 -0.637", "C 0.000 0.000 2.135", "C 0.000 0.000 -3.029", "Si -1.587 0.916 -2.477", "Si 0.000 -1.833 -2.477", "Si 1.587 0.917 -2.478", "Si 1.574 2.702 0.064", "Si 3.127 0.012 0.064", "Si -1.553 -2.714 0.064", "Si 1.553 -2.714 0.064", "Si -3.127 0.012 0.064", "Si -1.574 2.702 0.064", "Si 0.000 1.789 2.624", "Si 1.549 -0.894 2.624", "Si -1.549 -0.894 2.624"]}, "run_times": ["r²SCAN relaxation of the perfect crystal, in VASP (8 atoms): 614 s on 16 vCPUs (AMD EPYC).", "r²SCAN relaxation of a fault, with single points of it and of the perfect crystal, in VASP (24 atoms): 314 s on 32 vCPUs (AMD EPYC).", "a search of a guest's sites and forms on the learned potential PET-MAD (288 atoms): 163 s on 16 vCPUs (AMD EPYC).", "r²SCAN runs of the wide cell without a guest, in VASP, 2 runs (288 atoms): 932 to 7,071 s each on 32 vCPUs (AMD EPYC).", "r²SCAN relaxation and single point of a guest at one site, in VASP, 6 runs (288 atoms): 4,101 to 6,281 s each on 32 vCPUs (AMD EPYC).", "HSE06 single points on r²SCAN's structures, in VASP, 3 runs (288 atoms): 2,967 to 5,303 s each on 32 vCPUs (AMD EPYC).", "PBEsol search for the perfect crystal's volume, in VASP (8 atoms): 41 s on 16 vCPUs (AMD EPYC).", "PBEsol single points on r²SCAN's structures, in VASP, 3 runs (288 atoms): 469 to 621 s each on 32 vCPUs (AMD EPYC)."]}